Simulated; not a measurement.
{"formula": "Cs2MnTiSe4", "space_group": "Fddd", "property": "magnetic ground state among collinear orders", "method": {"name": "r²SCAN+rVV10", "program": "dft", "known_error": "On insulators without a U in our tests, it told rightly whether a magnet has a net moment or is an antiferromagnet in 124 of 135, missed measured ordered moments by 0.4 μB on average, and gave an order to 9 of 22 that really have none. Its competing phases and elements may have used any of our builds. Put on one zero, their energies agreed within 0.13 meV per atom in nine of ten, but about one magnetic run in fifty ended in another state."}, "notes": ["The moments are spins alone, and a site's is that within a sphere whose radius is about 0.4 of its atom's shortest bond.", "Without a U, the gap in r²SCAN+rVV10 of a compound with moments on an open d shell can be several times too narrow."], "caution": "Some of these results are doubtful; see the notes after them.", "values": {"magnetic_order": "antiferromagnetic", "kind_of_order_is_decided_in_this_method": true, "net_moment_μB_per_formula_unit": 0.0, "site_moments_μB": {"Mn": [4.12, -4.12], "Ti": [0.2, -0.2]}, "list_of_orders": [{"order": "the ground state's order (spins opposed in none of the Mn–Mn pairs at 6.08 Å and all at 7.38 Å)", "energy_meV_per_magnetic_atom": -1.2}, {"order": "spins opposed in none of the Mn–Mn pairs at 6.08 Å and half at 7.38 Å", "energy_meV_per_magnetic_atom": -1.2}, {"order": "parallel spins", "energy_meV_per_magnetic_atom": 0}, {"order": "spins opposed in all of the Mn–Mn pairs at 6.08 Å and 1/4 at 7.38 Å", "energy_meV_per_magnetic_atom": 5.7}]}, "structure": {"origin_choice": 2, "cell": {"a": 6.081, "b": 14.153, "c": 25.186}, "sites": [["Cs", "16g", 0.125, 0.125, 0.3017], ["Mn", "8a", 0.125, 0.125, 0.125], ["Ti", "8b", 0.125, 0.125, 0.625], ["Se", "32h", 0.1117, 0.278, 0.8218]], "relaxed_in": "r²SCAN+rVV10", "starting_structure": "a guess, made by putting other elements into another crystal's structure, and relaxing or resizing it with learned potentials"}, "ground_state": {"method": "r²SCAN+rVV10", "program": "dft", "energy_above_hull_meV_per_atom": 5}, "notes_on_the_results": {"notes": ["By their coarse meshes of k-points, the list's energies can be several meV off.", "Spins are parallel out to 6.08 Å, and opposed in all of the Mn–Mn pairs at 7.38 Å and in none at 7.70 Å. The spins form alternating (001) layers, 6.3 Å apart. With its spins parallel, the net moment is 5.00 μB per formula unit, which counts the spin outside the spheres too.", "This is the lowest state found from five collinear starts. The list's distances and energies, per Mn, are from rougher runs with fewer k-points, on the structure relaxed from parallel spins. With the full k-points, and relaxed only where that promised a gain, this state lies 1.2 meV per Mn below parallel spins. Relaxing this order promised next to no gain, so its structure is the one to which the parallel start relaxed. The list leaves out further states, from +6.5 up."]}}